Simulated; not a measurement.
{"title": "Diffusion of Ru through WC, as an interstitial", "series": ["Guests in WC, between the sites", "Ru in conducting carbides, between the sites"], "method": "Plane-wave PAW DFT in our DFT code, in a neutral periodic cell of the ideal crystal, of fixed size, at 0 K, with no zero-point energy or spin–orbit coupling. The learned potential PET-OMat-S 1.0 proposed starting structures, and gives none of the values. r²SCAN relaxed them with quicker settings: a 2×2×2 k-mesh, a smearing of 0.2 eV, coarser grids, larger cores for a host's late metals, and plane waves that fade out around 390 eV. r²SCAN's energies are single points at those structures, on a 6×6×6 mesh (interpolated from a coarser one) with that cutoff at 450 eV and a search for lower electronic and magnetic states, and are extrapolated from a smearing of 0.1 eV to none. PBEsol, RPBE and optB86b-vdW gave single points on the coarse mesh, with spin only where r²SCAN has moments and with those structures stretched to each one's own lattice, and take r²SCAN's correction for the mesh. HSE06 did likewise at r²SCAN's lattice, for r²SCAN's lowest form and highest saddle alone, though a hybrid on so coarse a mesh is unreliable in a conductor.", "search": "The potential found 15 forms and tried 129 paths between them. r²SCAN then made 25 relaxations, screened the saddles that could matter by single points, and made 17 climbing-image elastic bands, from bent starts. No saddle's vibrations were calculated. The search lets the guest push out a host atom that stays near, but adds no other defect to the ideal crystal. This is diffusion through the perfect lattice, while in a real film grain boundaries are often much faster.", "definitions": "The migration barrier is the highest saddle of the lowest path found on which the guest can travel without end, over the defect's lowest form. The highest saddle over the guest's own element is the solution energy plus the barrier. The guest comes from hexagonal close-packed Ru. The host's formation energy takes its carbon from diamond. A relaxation volume is by how much the defect would swell the crystal at a fixed shape (which the bulk modulus also assumes), and directions are on the conventional cell's three axes.", "known_errors": "Interstitials' barriers in compounds haven't been checked against measurements. In tests, a final mesh 1.6 times as dense moved 9 barriers by 0.01 eV on average (0.4% of their size, and 0.03 eV at most), and 21 vacancies' formation energies by 0.03 eV on average (1.4% of their size, and 0.13 eV at most). Cells of twice the size moved 14 barriers by 0.09 eV on average (3.0% of their size, and 0.39 eV at most), and 12 vacancies' formation energies by 0.07 eV on average (2.3% of their size, and 0.29 eV at most). VASP in our DFT code's place moved 7 barriers by 0.01 eV on average (0.3% of their size, and 0.02 eV at most), and 4 vacancies' formation energies by 0.01 eV on average (0.3% of their size, and 0.02 eV at most). The search can miss a lower path or form. Of 53 routes that a test searched again, twice as hard and with other potentials, 4 ended with a saddle or a resting form over 0.1 eV lower, and 2 with one that much higher, by up to 23% of the barrier. ", "host": {"name": "WC", "structure": "WC type", "space_group": "P-6m2 (187)", "r²SCAN lattice constants, Å": [2.913, 2.913, 2.836], "r²SCAN bulk modulus, GPa": 404, "supercell": "128 sites, at least 11.34 Å from their images", "formation energy, eV per atom": {"r²SCAN": -0.23, "PBEsol": -0.25, "RPBE": -0.2, "optB86b-vdW": -0.25}, "r²SCAN mean Bader charges, e": {"W": 1.49, "C": -1.49}, "r²SCAN chemical potentials, in eV from the pure elements'": {"W-rich": {"W": 0.0, "C": -0.46}, "C-rich": {"W": -0.46, "C": 0.0}}}, "values": {"migration barrier, eV": {"r²SCAN": 0.9, "PBEsol": 0.57, "RPBE": 0.82, "optB86b-vdW": 0.74, "HSE06": 1.16}, "solution energy, eV": {"r²SCAN": 10.93, "PBEsol": 10.99, "RPBE": 10.53, "optB86b-vdW": 10.8}, "highest saddle over the guest's own element, eV": {"r²SCAN": 11.84, "PBEsol": 11.56, "RPBE": 11.35, "optB86b-vdW": 11.55}, "directions": "That barrier is for travel within the (0 0 1) plane or any equivalent.", "migration barrier in all three dimensions (an upper bound), eV": {"r²SCAN": 3.53, "PBEsol": 3.56, "RPBE": 3.48, "optB86b-vdW": 3.48}, "agreement": "r²SCAN, PBEsol, RPBE and optB86b-vdW put the migration barrier from 0.57 to 0.90 eV, a spread of 37% of r²SCAN's value."}, "rates": {"about": "Each is log₁₀ of a rate in s⁻¹, as ν exp(−E/kT) with that functional's energy. ν is 5.3 THz, the frequency in a sine-shaped well of the limiting hop's r²SCAN height, length and mass. That leaves out the entropy and the number of equivalent hops, which can add two or more decades, and an error of 0.1 eV is 0.75 decades at 400 °C.", "one interstitial's passages over the highest saddle": {"100 °C": {"r²SCAN": 0.5, "PBEsol": 5.1, "RPBE": 1.6, "optB86b-vdW": 2.7}, "400 °C": {"r²SCAN": 6.0, "PBEsol": 8.5, "RPBE": 6.6, "optB86b-vdW": 7.2}, "800 °C": {"r²SCAN": 8.5, "PBEsol": 10.1, "RPBE": 8.9, "optB86b-vdW": 9.2}}}, "the lowest form, in r²SCAN": {"form": "The guest lies off the sites, 1.42 Å from the nearest.", "guest's nearest atoms' distances, Å": {"C": [1.84, 2.01, 2.03], "W": [2.32, 2.32, 2.36, 2.36]}, "guest's Bader charge, e": -0.38, "guest's Bader volume, Å³": 11.6, "guest's moment, μB": 0.0, "relaxation volume, Å³": 22.1, "atoms around the guest (x y z from it, Å)": "C 1.40 1.19 0.00; C -0.37 -1.97 0.00; C -1.88 0.74 0.00; W 1.30 -1.13 -1.56; W 1.30 -1.13 1.56; W -0.30 1.76 -1.55; W -0.30 1.76 1.55; W -1.81 -1.01 -1.46; W -1.81 -1.01 1.46; C 1.23 0.75 -2.85; C 1.23 0.75 2.85; C 2.68 -1.82 0.00; C -0.27 3.32 0.00; C -0.25 -1.82 -2.86; C -0.25 -1.82 2.86; C -1.72 0.76 -2.85; C -1.72 0.76 2.85; W 2.72 1.64 -1.45; W 2.72 1.64 1.45"}, "the highest saddle, in r²SCAN": {"on a hop in which": "the guest moves 1.0 Å", "guest's nearest atoms' distances, Å": {"C": [2.02, 2.49, 2.53, 2.59], "W": [2.27, 2.27, 2.43, 2.45, 2.55]}, "guest's Bader charge, e": -0.36, "guest's Bader volume, Å³": 12.7, "guest's moment, μB": 0.0, "relaxation volume, Å³": 18.2, "atoms around the guest (x y z from it, Å)": "C -1.90 -0.66 0.22; W 1.23 1.42 -1.27; W -0.48 -1.77 -1.35; W -0.40 -1.50 1.87; W 1.12 1.23 1.80; C 1.03 -2.25 0.30; C 2.49 0.36 0.28; W -1.88 1.23 -1.20; C -0.39 0.34 -2.54; W -1.83 1.16 1.72; C -1.97 -2.24 0.30; W 2.48 -1.36 -1.12; C 1.09 2.90 0.29; C -0.39 0.30 3.14; W 2.48 -1.36 1.72; C -3.29 0.25 0.28; C -1.86 2.82 0.28"}, "path": {"about": "Energies here are r²SCAN's with the quicker settings, over form A, which is the lowest with the final ones. These hops can be repeated without end, and each round advances the guest by 2.91 Å along [1 0 0] on average.", "forms": {"A": {"energy, eV": 0.0, "form": "The guest lies off the sites, 1.42 Å from the nearest."}, "B": {"energy, eV": 0.25, "form": "The guest lies off the sites, 0.99 Å from the nearest. Empty or shared site: C (1.0 Å from the guest). An atom of C (2.1 Å from the guest) lies off the sites, 1.52 Å from an atom of C."}, "C": {"energy, eV": 0.62, "form": "The guest is on a site of C, 0.44 Å from its centre. An atom of C (2.0 Å from the guest) lies off the sites, 1.62 Å from an atom of C."}}, "hops": [{"from": "A", "to": "B", "in which": "an atom of C moves 1.24 Å", "top, eV": 0.54}, {"from": "B", "to": "C", "in which": "the guest moves 1.0 Å", "top, eV": 0.82}, {"from": "C", "to": "B", "in which": "the guest moves 1.0 Å", "top, eV": 0.82}, {"from": "B", "to": "A", "in which": "an atom of C moves 1.24 Å", "top, eV": 0.54}]}, "run_times": ["r²SCAN relaxation of the perfect supercell, in our DFT code (128 atoms): 47 s on 16 vCPUs (AMD EPYC).", "r²SCAN single points at the full cutoff, on the fine mesh with a search for lower electronic states, and on the coarse mesh, in our DFT code, 5 runs (128 to 129 atoms): 473 to 876 s each on 16 vCPUs (AMD EPYC).", "single points in PBEsol, RPBE, optB86b-vdW, in our DFT code, 2 runs (128 to 129 atoms): 138 to 617 s each on 8 vCPUs (AMD EPYC).", "relaxations of a reference crystal or molecule in each functional, in our DFT code, 8 runs (1 to 8 atoms): 5 to 17 s each on 8 vCPUs (AMD EPYC).", "a search for forms and paths with the learned potential PET-OMat-S 1.0, which only proposes structures (129 atoms): 4,543 s on 8 vCPUs (AMD EPYC).", "a stretch of the search for the lowest path, which is many r²SCAN relaxations and elastic bands, in our DFT code, 4 runs (129 atoms): 1,490 to 3,411 s each on 16 vCPUs (AMD EPYC).", "single points in HSE06, in our DFT code (129 atoms): 54 s on one H200."]}